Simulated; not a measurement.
{"material": "Cmc2₁ SrBi₂Ta₂O₉(100) on Fm-3m YN(100)", "family": "junctions of semiconductors and insulators", "design": {"substrate": "YN", "film": "SrBi2Ta2O9", "fit": 1}, "method": "One abrupt interface between two stoichiometric slabs in vacuum, at 0 K, with the film strained to the substrate. Indices are on the axes of each space group's standard setting. Each crystal was relaxed beforehand in r²SCAN+rVV10 in VASP. The learned potential PET-MAD ranked its faces and endings, and with D3 chose the arrangement, and but for magnetic metals and some other magnets set the film's thinning and inner displacements and each slab's far face, which DFT holds as they are. r²SCAN+rVV10 in our DFT code (PAW, 480 eV, dipole correction) relaxed up to 6 Å on each side of the interface, and the same atoms of each slab alone, for up to three pairs of endings. The values are those of the pair with the highest work of separation less the cost of its two cuts, which is the potential's less what the bare slabs gain in DFT. Band edges are those of the unstrained bulk crystals in HSE06, plus any spin–orbit shift from r²SCAN in VASP, lined up by the atoms' potentials in each slab's middle, and followed to the interface along any field there.", "check_against_measurements": {"summary": "The valence offsets were compared with published measurements on 103 pairs, whatever face was measured, and the conduction offsets on 40, many of them derived from measured gaps. They were 0.91 and 0.93 eV off (root mean square). Half of the valence offsets were within 0.38 eV, but 19 missed by over 1 eV, and the worst by 3.9 eV. Sorted afterwards, those with a face that is said to be made neutral by a partly filled plane, or with a warning of a field, did no better than predicting no change, and those with a gap of over 6 eV were about 1.2 eV off. The work and the dipole are unchecked. About a fifth of the library was added after this comparison: most of its magnets, ordered alloys and semimetals, every crystal of over 24 atoms, and those with Pr, Nd or a noble gas.", "properties": {"valence offset": {"bar": "missed, with a mean error in a change of 0.92 eV, against a bar of 0.35 and 1.76 for predicting no change", "least_change_taken_as_resolved": "0.95 eV"}, "conduction offset": {"bar": "missed, with a mean error in a change of 0.70 eV, against a bar of 0.35 and 1.42 for predicting no change", "least_change_taken_as_resolved": "0.95 eV"}}}, "known_limit": "Our DFT code often warns that a k-mesh, which is shifted off Γ, lacks the crystal's symmetry. For 107 bulk crystals with that warning, the HSE06 gaps were within 0.1 eV of VASP's. Its effect on the slabs is untested.", "warnings": ["Only those faces of SrBi₂Ta₂O₉ that have small cells were tried, so it may have one of lower energy.", "Nothing tests how far the two crystals would react in time, or whether this interface could be grown. Other faces, endings or oxygen contents can give very different values."], "caution": "Some of these results are doubtful; see the notes after them.", "substrate": {"formula": "YN", "space_group": "Fm-3m", "lattice_lengths_A": [4.887, 4.887, 4.887], "face": "(100)", "cells_in_the_ending": 1, "outer_planes_before_relaxing": "YN, YN at 2.4 Å", "on_the_relaxed_bare_face": "each element's outermost atom lies at a depth of 0.0 Å for Y and 0.0 Å for N", "hse06_gap_eV": 1.06, "r2scan_rvv10_gap_without_spin_orbit_coupling_eV": 0.55, "spin_orbit_coupling_included": true, "bare_ionisation_energy_eV": 3.98, "bare_electron_affinity_eV": 2.92}, "film": {"formula": "SrBi2Ta2O9", "space_group": "Cmc2_1", "lattice_lengths_A": [24.755, 5.533, 5.518], "face": "(100)", "cells_in_the_ending": 1, "outer_planes_before_relaxing": "O₂, Bi₂ at 1.3 Å, O₂ at 2.3 Å (the cut goes through a plane of O₄, and leaves it partly filled, with O₂)", "on_the_relaxed_bare_face": "each element's outermost atom lies at a depth of 0.0 Å for O, 0.1 Å for Bi, 4.1 Å for Ta and 6.3 Å for Sr", "note": "The lattice lengths are the unstrained crystal's, and the bare levels the strained film's.", "hse06_gap_eV": 3.74, "r2scan_rvv10_gap_without_spin_orbit_coupling_eV": 2.9, "spin_orbit_coupling_included": true, "bare_ionisation_energy_eV": 6.66, "bare_electron_affinity_eV": 2.92}, "fit": "2 cells of SrBi₂Ta₂O₉(100) on 5 of YN(100), with [011] along [01-3], in 59.7 Å² and 212 atoms; the film is strained by −1.0% and −1.3% in the plane and +1.1% along its normal", "values": {"valence_offset_eV": -1.81, "conduction_offset_eV": 0.86, "work_of_separation_J_per_m2": 1.6, "shortest_distance_across_A": 2.25, "interface_dipole_eV": 0.87, "alignment": "straddling (type I), with the lower conduction edge in YN and the higher valence edge in YN"}, "standard_errors": {}, "definitions": {"valence_offset_eV": "The film's valence edge less the substrate's.", "conduction_offset_eV": "The film's conduction edge less the substrate's.", "work_of_separation_J_per_m2": "The energy to part the interface into two relaxed slabs, with the film still strained.", "shortest_distance_across_A": "The shortest distance between an atom of the substrate and one of the film.", "interface_dipole_eV": "How far joining raises the film's levels against the substrate's, from where a common vacuum level puts them."}, "search": ["the learned potential PET-MAD, with D3's dispersion, relaxed 32 placings, and has a work of separation of 1.71 J/m² for this one", "YN ends, before relaxing and in one cell of its face, in YN, YN at 2.4 Å", "SrBi₂Ta₂O₉ ends, before relaxing and in one cell of its face, in O₂, Bi₂ at 1.3 Å, O₂ at 2.3 Å (the cut goes through a plane of O₄, and leaves it partly filled, with O₂)"], "other_endings": [], "bonding": "shortest distance across 2.25 Å (O–Y, the film's atom first); contacts within 1.17 times their covalent radii and 0.7 Å of both atoms' shortest: O–Y 6.7 per nm² at 2.25–2.31 Å, Bi–N 3.4 per nm² at 2.30–2.49 Å", "structure": {"cell_A": [[3.455, 6.911, 0.0], [-6.911, 3.455, 0.0], [0.0, 0.0, 64.0]], "symbols": "Y N Y N Y N Y N Y N Y N Y N Y N Y N Y N Y N Y N Y N Y N Y N Y N Y N Y N Y N Y N Y N Y N Y N Y N Y N Y N Y N Y N Y N Y N Y N Y N Y N Y N Y N Y N Y N Y N Y N Y N Y N Y N Y N Y N Y N Y N Y N Y N Y N Y N O O Bi Bi O O Ta Ta O O O O Sr Sr O O O O O O Ta Ta O O Bi Bi O O O O Bi Bi O O Ta Ta O O O O Sr Sr O O O O Ta Ta O O O O Bi Bi O O O O Bi Bi O O Ta Ta O O O O Sr Sr O O O O O O Ta Ta O O Bi Bi O O O O Bi Bi O O Ta Ta O O O O Sr Sr O O O O Ta Ta O O O O Bi Bi O O", "substrate_atoms": 100, "positions_from_the_learned_potential_A": [[-1.73, 5.18, 7.37], [-0.0, 6.91, 7.41], [-3.45, 3.46, 9.75], [-1.73, 5.18, 9.73], [-1.73, 5.18, 12.2], [-0.0, 3.46, 12.2], [-0.0, 6.91, 14.65], [-1.73, 5.18, 14.65], [-1.73, 5.18, 17.09], [-3.46, 6.91, 17.09], [-3.46, 3.46, 19.53], [-1.73, 5.18, 19.53], [-1.73, 5.18, 21.98], [-0.0, 3.46, 21.98], [-3.46, 3.46, 24.42], [-1.73, 5.18, 24.42], [-1.72, 5.16, 26.87], [-3.45, 6.93, 26.87], [-3.47, 3.55, 29.35], [-1.75, 5.17, 29.21], [-1.73, 8.64, 7.37], [-3.46, 3.45, 7.41], [-3.45, 6.91, 9.75], [-1.73, 8.64, 9.73], [-1.73, 8.64, 12.2], [-0.0, 6.91, 12.2], [-3.46, 3.46, 14.65], [-1.73, 8.64, 14.65], [-1.73, 8.64, 17.09], [-3.46, 10.37, 17.09], [-3.46, 6.91, 19.53], [-1.73, 8.64, 19.53], [-1.73, 8.64, 21.98], [-0.0, 6.91, 21.98], [-3.46, 6.91, 24.42], [-1.73, 8.64, 24.42], [-1.7, 8.64, 26.88], [-0.01, 0.02, 26.88], [-3.47, 6.92, 29.19], [-1.79, 8.65, 29.3], [-5.18, 5.18, 7.37], [-3.46, 6.91, 7.41], [-6.91, 3.46, 9.75], [-5.19, 5.18, 9.73], [-5.18, 5.18, 12.2], [-3.46, 3.46, 12.2], [-3.46, 6.91, 14.65], [-5.18, 5.18, 14.65], [-5.18, 5.18, 17.09], [-0.0, 3.46, 17.09], [0.0, 0.0, 19.53], [-5.18, 5.18, 19.53], [-5.18, 5.18, 21.98], [-3.46, 3.46, 21.98], [0.0, 0.0, 24.42], [-5.18, 5.18, 24.42], [-5.2, 5.18, 26.86], [-0.02, 3.44, 26.86], [-3.43, 10.34, 29.31], [-5.12, 5.24, 29.16], [1.73, 5.18, 7.37], [3.45, 6.91, 7.41], [0.0, 3.46, 9.75], [1.72, 5.18, 9.73], [1.73, 5.18, 12.2], [-3.46, 6.91, 12.2], [-3.46, 10.37, 14.65], [1.73, 5.18, 14.65], [1.73, 5.18, 17.09], [-0.0, 6.91, 17.09], [-0.0, 3.46, 19.53], [1.73, 5.18, 19.53], [1.73, 5.18, 21.98], [-3.46, 6.91, 21.98], [-0.0, 3.46, 24.42], [1.73, 5.18, 24.42], [1.72, 5.2, 26.86], [-0.0, 6.93, 26.87], [0.08, 3.48, 29.36], [1.74, 5.18, 29.19], [-1.73, 1.73, 7.37], [-0.0, 3.45, 7.41], [0.0, 6.91, 9.75], [-1.73, 1.73, 9.73], [-1.73, 1.73, 12.2], [3.46, 6.91, 12.2], [-0.0, 3.46, 14.65], [-1.73, 1.73, 14.65], [-1.73, 1.73, 17.09], [-3.46, 3.46, 17.09], [-0.0, 6.91, 19.53], [-1.73, 1.73, 19.53], [-1.73, 1.73, 21.98], [3.46, 6.91, 21.98], [-0.0, 6.91, 24.42], [-1.73, 1.73, 24.42], [-1.73, 1.73, 26.89], [-3.44, 3.43, 26.87], [-0.06, 6.83, 29.33], [-1.74, 1.66, 29.42], [2.04, 7.04, 56.63], [-2.97, 2.48, 56.63], [-3.09, 7.05, 55.54], [-4.05, 3.85, 55.54], [2.87, 5.78, 54.22], [-4.59, 6.16, 54.21], [-3.49, 9.44, 52.42], [-5.16, 6.0, 52.42], [-1.8, 8.41, 52.5], [-5.9, 4.17, 52.48], [1.78, 6.92, 51.94], [-2.68, 2.55, 51.95], [-4.34, 3.46, 50.32], [-0.89, 1.73, 50.32], [-5.39, 5.89, 50.32], [-3.23, 9.45, 50.32], [-2.74, 2.58, 48.57], [1.8, 6.96, 48.59], [-5.84, 4.13, 48.21], [-1.84, 8.33, 48.18], [-5.18, 6.0, 48.19], [-3.47, 9.45, 48.19], [-4.84, 6.03, 46.33], [-3.76, 9.31, 46.33], [-4.24, 3.75, 45.33], [-2.79, 7.1, 45.31], [-6.04, 4.46, 44.08], [-1.81, 8.74, 44.08], [-2.67, 2.69, 44.04], [1.73, 7.05, 44.03], [-0.19, 7.97, 42.81], [-3.37, 9.79, 42.79], [-4.62, 3.26, 41.79], [-0.53, 1.71, 41.79], [-4.33, 3.4, 39.93], [-0.86, 1.68, 39.94], [-2.7, 2.28, 39.94], [1.94, 6.72, 39.92], [-5.97, 4.37, 39.53], [-1.88, 8.62, 39.55], [-3.48, 9.51, 37.8], [-5.2, 6.05, 37.8], [-1.07, 1.57, 37.8], [-4.1, 3.41, 37.8], [-1.84, 8.6, 36.07], [-5.99, 4.34, 36.18], [-0.86, 1.68, 35.76], [-4.36, 3.39, 35.7], [1.88, 6.76, 35.75], [-2.67, 2.36, 35.64], [-0.34, 1.8, 33.93], [-4.86, 3.39, 33.86], [-1.81, 8.91, 32.08], [-1.81, 1.57, 31.69], [-3.47, 3.05, 31.56], [-6.43, 3.85, 31.56], [-3.14, 5.31, 56.63], [-4.7, 7.66, 56.63], [-1.36, 1.86, 55.54], [1.14, 5.58, 55.54], [-2.32, 4.05, 54.22], [0.59, 7.89, 54.21], [-1.76, 4.25, 52.42], [0.02, 7.73, 52.42], [-0.07, 3.23, 52.5], [-0.72, 5.89, 52.48], [-3.4, 5.19, 51.94], [-4.41, 7.73, 51.95], [0.84, 5.19, 50.32], [-2.61, 6.91, 50.32], [-0.21, 7.61, 50.32], [-1.5, 4.27, 50.32], [-4.47, 7.76, 48.57], [-3.38, 5.23, 48.59], [-0.66, 5.86, 48.21], [-0.11, 3.15, 48.18], [0.01, 7.72, 48.19], [-1.74, 4.26, 48.19], [0.34, 7.75, 46.33], [-2.03, 4.13, 46.33], [0.94, 5.48, 45.33], [-1.06, 1.92, 45.31], [-0.86, 6.18, 44.08], [-0.08, 3.56, 44.08], [-4.4, 7.88, 44.04], [-3.45, 5.32, 44.03], [-5.38, 6.25, 42.81], [-1.64, 4.61, 42.79], [0.56, 4.99, 41.79], [-2.26, 6.89, 41.79], [0.85, 5.13, 39.93], [-2.58, 6.86, 39.94], [-4.43, 7.46, 39.94], [-3.24, 4.99, 39.92], [-0.79, 6.1, 39.53], [-0.15, 3.44, 39.55], [-1.75, 4.32, 37.8], [-0.02, 7.78, 37.8], [-2.8, 6.75, 37.8], [1.09, 5.14, 37.8], [-0.11, 3.43, 36.14], [-0.81, 6.06, 36.12], [-2.58, 6.85, 35.68], [0.86, 5.12, 35.71], [-3.32, 5.01, 35.7], [-4.4, 7.52, 35.65], [-2.2, 6.84, 33.82], [0.49, 5.05, 33.85], [-1.15, 5.27, 32.56], [-5.57, 5.44, 32.7], [-0.14, 3.21, 31.59], [-0.27, 6.92, 31.58]], "relaxed_positions_A": [[-1.73, 5.18, 7.37], [-0.0, 6.91, 7.41], [-3.45, 3.46, 9.75], [-1.73, 5.18, 9.73], [-1.73, 5.18, 12.2], [0.0, 3.46, 12.2], [0.0, 6.91, 14.65], [-1.73, 5.18, 14.65], [-1.73, 5.18, 17.09], [-3.46, 6.91, 17.09], [-3.46, 3.46, 19.53], [-1.73, 5.18, 19.53], [-1.73, 5.18, 21.98], [0.0, 3.46, 21.98], [-3.46, 3.46, 24.42], [-1.73, 5.18, 24.42], [-1.72, 5.16, 26.86], [-3.44, 6.93, 26.87], [-3.46, 3.56, 29.34], [-1.74, 5.17, 29.2], [-1.73, 8.64, 7.37], [-3.46, 3.45, 7.41], [-3.45, 6.91, 9.75], [-1.73, 8.64, 9.73], [-1.73, 8.64, 12.2], [0.0, 6.91, 12.2], [-3.46, 3.46, 14.65], [-1.73, 8.64, 14.65], [-1.73, 8.64, 17.09], [-3.46, 10.37, 17.09], [-3.46, 6.91, 19.53], [-1.73, 8.64, 19.53], [-1.73, 8.64, 21.98], [0.0, 6.91, 21.98], [-3.46, 6.91, 24.42], [-1.73, 8.64, 24.42], [-1.7, 8.64, 26.86], [0.01, 0.01, 26.87], [-3.49, 6.91, 29.19], [-1.79, 8.65, 29.4], [-5.18, 5.18, 7.37], [-3.46, 6.91, 7.41], [-6.91, 3.46, 9.75], [-5.19, 5.18, 9.73], [-5.18, 5.18, 12.2], [-3.46, 3.46, 12.2], [-3.46, 6.91, 14.65], [-5.18, 5.18, 14.65], [-5.18, 5.18, 17.09], [0.0, 3.46, 17.09], [0.0, 0.0, 19.53], [-5.18, 5.18, 19.53], [-5.18, 5.18, 21.98], [-3.46, 3.46, 21.98], [0.0, 0.0, 24.42], [-5.18, 5.18, 24.42], [-5.21, 5.18, 26.85], [-0.02, 3.44, 26.84], [-3.45, 10.35, 29.29], [-5.12, 5.25, 29.15], [1.73, 5.18, 7.37], [3.45, 6.91, 7.41], [0.0, 3.46, 9.75], [1.72, 5.18, 9.73], [1.73, 5.18, 12.2], [-3.46, 6.91, 12.2], [-3.46, 10.37, 14.65], [1.73, 5.18, 14.65], [1.73, 5.18, 17.09], [0.0, 6.91, 17.09], [0.0, 3.46, 19.53], [1.73, 5.18, 19.53], [1.73, 5.18, 21.98], [-3.46, 6.91, 21.98], [0.0, 3.46, 24.42], [1.73, 5.18, 24.42], [1.72, 5.19, 26.85], [-0.01, 6.93, 26.87], [0.08, 3.47, 29.35], [1.74, 5.17, 29.17], [-1.73, 1.73, 7.37], [-0.0, 3.45, 7.41], [0.0, 6.91, 9.75], [-1.73, 1.73, 9.73], [-1.73, 1.73, 12.2], [3.46, 6.91, 12.2], [0.0, 3.46, 14.65], [-1.73, 1.73, 14.65], [-1.73, 1.73, 17.09], [-3.46, 3.46, 17.09], [0.0, 6.91, 19.53], [-1.73, 1.73, 19.53], [-1.73, 1.73, 21.98], [3.46, 6.91, 21.98], [0.0, 6.91, 24.42], [-1.73, 1.73, 24.42], [-1.74, 1.74, 26.87], [-3.45, 3.42, 26.87], [-0.04, 6.81, 29.33], [-1.74, 1.66, 29.4], [2.07, 7.06, 56.61], [-2.94, 2.51, 56.6], [-3.06, 7.07, 55.52], [-4.02, 3.88, 55.52], [2.9, 5.8, 54.19], [-4.56, 6.19, 54.19], [-3.46, 9.46, 52.4], [-5.13, 6.03, 52.39], [-1.77, 8.44, 52.47], [-5.87, 4.19, 52.46], [1.81, 6.94, 51.91], [-2.65, 2.58, 51.92], [-4.31, 3.49, 50.29], [-0.85, 1.76, 50.29], [-5.36, 5.91, 50.29], [-3.2, 9.48, 50.29], [-2.71, 2.6, 48.55], [1.83, 6.99, 48.57], [-5.81, 4.16, 48.18], [-1.8, 8.36, 48.16], [-5.14, 6.02, 48.16], [-3.43, 9.47, 48.16], [-4.81, 6.05, 46.31], [-3.73, 9.34, 46.31], [-4.21, 3.77, 45.31], [-2.75, 7.13, 45.29], [-6.01, 4.48, 44.06], [-1.78, 8.77, 44.06], [-2.64, 2.72, 44.01], [1.76, 7.08, 44.01], [-0.16, 8.0, 42.79], [-3.34, 9.82, 42.76], [-4.59, 3.29, 41.77], [-0.5, 1.74, 41.76], [-4.3, 3.43, 39.91], [-0.82, 1.71, 39.91], [-2.67, 2.31, 39.91], [1.97, 6.75, 39.89], [-5.94, 4.4, 39.51], [-1.85, 8.65, 39.52], [-3.45, 9.53, 37.78], [-5.17, 6.08, 37.78], [-1.04, 1.59, 37.78], [-4.06, 3.44, 37.78], [-1.81, 8.63, 36.03], [-5.95, 4.38, 36.16], [-0.82, 1.7, 35.72], [-4.33, 3.41, 35.65], [1.92, 6.78, 35.73], [-2.64, 2.37, 35.58], [-0.3, 1.8, 33.9], [-4.82, 3.51, 33.83], [-1.79, 8.86, 31.88], [-1.77, 1.6, 31.7], [-3.46, 3.05, 31.54], [-6.43, 3.85, 31.51], [-3.11, 5.34, 56.61], [-4.67, 7.69, 56.6], [-1.33, 1.89, 55.52], [1.17, 5.6, 55.52], [-2.28, 4.08, 54.19], [0.63, 7.92, 54.19], [-1.73, 4.28, 52.4], [0.06, 7.76, 52.39], [-0.04, 3.26, 52.47], [-0.69, 5.92, 52.46], [-3.37, 5.21, 51.91], [-4.38, 7.76, 51.92], [0.87, 5.21, 50.29], [-2.58, 6.94, 50.29], [-0.18, 7.64, 50.29], [-1.47, 4.3, 50.29], [-4.44, 7.79, 48.55], [-3.35, 5.26, 48.57], [-0.62, 5.89, 48.18], [-0.08, 3.18, 48.16], [0.04, 7.75, 48.16], [-1.71, 4.29, 48.16], [0.37, 7.78, 46.31], [-2.0, 4.15, 46.31], [0.98, 5.5, 45.31], [-1.03, 1.95, 45.29], [-0.83, 6.21, 44.06], [-0.05, 3.58, 44.06], [-4.37, 7.9, 44.01], [-3.42, 5.35, 44.01], [-5.34, 6.27, 42.79], [-1.61, 4.64, 42.76], [0.59, 5.01, 41.77], [-2.22, 6.92, 41.76], [0.88, 5.16, 39.91], [-2.55, 6.89, 39.91], [-4.4, 7.49, 39.91], [-3.21, 5.02, 39.89], [-0.76, 6.12, 39.51], [-0.12, 3.47, 39.52], [-1.72, 4.35, 37.78], [0.01, 7.8, 37.78], [-2.77, 6.78, 37.78], [1.12, 5.16, 37.78], [-0.09, 3.47, 36.1], [-0.77, 6.1, 36.08], [-2.55, 6.87, 35.64], [0.89, 5.15, 35.67], [-3.27, 5.03, 35.7], [-4.38, 7.54, 35.63], [-2.21, 6.82, 33.79], [0.53, 5.08, 33.81], [-1.14, 5.26, 32.58], [-5.51, 5.39, 32.67], [-0.18, 3.19, 31.57], [-0.29, 6.9, 31.57]], "largest_force_eV_per_A": 0.042}, "notes_on_the_results": {"warnings": ["In the slab of SrBi₂Ta₂O₉, the elements' potentials have shifted from the bulk's by amounts that differ by 0.28 eV, and their mean places its edges.", "SrBi₂Ta₂O₉'s bare levels, and so the dipole, are those of its partly filled plane, and may be far from a real surface's. So may the line-up, where the crystals hardly bond.", "The joined cell has rearranged, moving an atom of Bi in SrBi₂Ta₂O₉ by 2.2 Å, and another search could end elsewhere.", "Alone, the slab of SrBi₂Ta₂O₉ has rearranged, moving an atom of O by 2.9 Å. Its bare levels are that slab's, and the work is measured against it."]}, "run_times": ["structure search with the learned potential PET-MAD and D3 (212 atoms): 762 s on 16 vCPUs (AMD EPYC).", "r²SCAN+rVV10 potentials and edges of a bulk crystal in our DFT code, 2 runs (2 to 28 atoms): 4 to 16 s each on 16 vCPUs (AMD EPYC).", "HSE06 band edges of a bulk crystal in our DFT code (2 atoms): 5 s on 16 vCPUs (AMD EPYC).", "HSE06 band edges of a bulk crystal in our DFT code (28 atoms): 33 s on 60 vCPUs (AMD EPYC).", "r²SCAN+rVV10 relaxation of a slab in our DFT code, 3 runs (100 to 212 atoms): 38 to 995 s each on 16 vCPUs (Intel Xeon).", "r²SCAN+rVV10 single point of a slab in our DFT code (212 atoms): 293 s on 60 vCPUs (Intel Xeon).", "r²SCAN+rVV10 single point of a slab in our DFT code, 2 runs (100 to 112 atoms): 122 to 187 s each on 16 vCPUs (Intel Xeon)."]}